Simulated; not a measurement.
{"material": "amorphous La₄₄Al₃₉Si₁₇ oxide", "family": "silicate, aluminate and oxynitride glasses", "design": {"Al": 39, "Mg": 0, "Sr": 0, "La": 44, "Y": 0, "Sc": 0, "Ta": 0, "Ti": 0, "nitrogen": 0}, "nominal_atomic_percent": {"La": 17.02, "Al": 15.09, "Si": 6.58, "O": 61.31}, "method": "One small cell of this glass, which a learned potential quenched from the melt. r²SCAN in the DFT code relaxed the atoms without spin, in a cell whose volume the potential had set, and HSE06 was run on the result. A gap lies between a cell's highest filled and lowest empty levels at Γ, so tail and defect states count. The formation energy is from the elements' crystals and O₂ and N₂ molecules, with no correction. The quench is many orders of magnitude faster than any real melt's, and the glass has no hydrogen or pores, so a deposited film may be denser or lighter. This composition may crystallise or unmix when it is really melted.", "check_against_measurements": "None of these values has been checked against measurements.", "atoms_in_the_cell": {"Al": 12, "La": 14, "O": 49, "Si": 5}, "shows_crystalline_order": false, "formation_energy_ev_per_atom": -3.365, "r2scan_gap_ev": 4.239, "hse06_gap_ev": 5.28, "relaxation": {"converged": true, "steps": 7, "energy_change_ev": -0.104, "largest_force_left_ev_per_angstrom": 0.027}, "structure_from_the_learned_potential": {"cubic_cell_side_angstrom": 10.501, "positions_angstrom": {"Al": [[6.488, 8.666, 7.69], [8.003, 8.037, 10.168], [4.744, 10.437, 5.82], [4.783, 7.491, 5.299], [1.219, 4.434, 3.209], [9.531, 9.585, 7.993], [9.152, 0.656, 10.458], [9.739, 0.742, 5.06], [10.265, 2.078, 7.562], [6.191, 1.104, 0.576], [4.959, 8.577, 10.456], [8.592, 7.444, 5.825]], "La": [[8.777, 2.648, 2.586], [3.472, 6.314, 8.027], [6.302, 4.571, 6.152], [5.66, 5.321, 2.294], [2.976, 2.713, 5.994], [3.232, 1.619, 1.77], [8.042, 4.158, 9.663], [10.331, 4.832, 6.158], [2.398, 7.649, 1.478], [9.451, 6.678, 2.591], [2.247, 10.485, 8.682], [7.042, 9.535, 2.995], [1.14, 3.468, 9.998], [1.399, 8.729, 5.253]], "O": [[0.307, 8.622, 2.892], [5.718, 1.3, 2.517], [5.406, 6.186, 4.324], [8.162, 8.626, 7.137], [9.378, 2.522, 0.235], [5.878, 10.405, 7.308], [8.171, 5.811, 6.354], [3.103, 0.008, 6.416], [4.054, 4.56, 6.722], [7.019, 2.472, 7.064], [1.519, 3.304, 1.896], [5.129, 9.144, 4.724], [0.978, 5.882, 8.34], [9.896, 2.282, 5.869], [10.471, 0.199, 1.143], [3.363, 4.251, 9.588], [7.83, 7.873, 1.378], [8.978, 6.717, 9.363], [8.064, 7.826, 4.212], [4.268, 3.306, 3.328], [9.999, 0.752, 8.701], [4.695, 2.107, 8.307], [1.583, 6.089, 2.786], [5.55, 7.427, 6.908], [3.449, 8.428, 9.521], [2.405, 1.53, 10.229], [10.326, 7.158, 5.58], [0.549, 0.564, 3.834], [6.782, 3.361, 3.957], [8.733, 9.52, 9.654], [0.612, 6.937, 0.24], [5.057, 1.512, 5.08], [9.931, 4.511, 3.497], [2.3, 9.985, 2.245], [1.523, 2.245, 7.727], [7.726, 4.718, 1.452], [0.399, 8.463, 8.44], [6.941, 1.291, 9.4], [5.853, 4.489, 8.905], [3.108, 7.391, 5.868], [10.2, 10.11, 6.346], [5.214, 2.706, 0.337], [4.758, 7.318, 1.214], [7.797, 0.679, 1.197], [6.37, 8.208, 9.405], [9.787, 3.641, 8.236], [5.105, 10.217, 0.542], [8.34, 0.648, 4.044], [1.666, 4.085, 4.861]], "Si": [[6.228, 1.45, 7.978], [0.67, 10.153, 2.468], [5.531, 2.353, 3.739], [4.732, 3.408, 9.409], [0.124, 7.001, 9.19]]}}, "structure_relaxed_by_dft": {"cubic_cell_side_angstrom": 10.501, "positions_angstrom": {"Al": [[6.495, 8.643, 7.692], [8.03, 8.064, 10.179], [4.732, 10.394, 5.806], [4.792, 7.459, 5.295], [1.252, 4.475, 3.21], [9.546, 9.615, 8.008], [9.12, 0.71, 10.464], [9.748, 0.752, 5.078], [10.25, 2.107, 7.552], [6.157, 1.075, 0.574], [4.973, 8.53, 10.441], [8.578, 7.445, 5.829]], "La": [[8.791, 2.665, 2.579], [3.475, 6.302, 8.013], [6.336, 4.511, 6.131], [5.601, 5.275, 2.289], [3.006, 2.698, 5.965], [3.202, 1.636, 1.786], [8.071, 4.272, 9.69], [10.376, 4.847, 6.152], [2.403, 7.696, 1.479], [9.436, 6.692, 2.65], [2.258, 10.495, 8.645], [7.044, 9.561, 2.99], [1.143, 3.468, 9.969], [1.397, 8.721, 5.22]], "O": [[0.264, 8.669, 2.907], [5.66, 1.256, 2.533], [5.425, 6.157, 4.323], [8.177, 8.64, 7.151], [9.342, 2.585, 0.231], [5.834, 10.358, 7.311], [8.184, 5.801, 6.359], [3.09, 0.001, 6.384], [4.102, 4.555, 6.708], [7.012, 2.384, 7.036], [1.554, 3.368, 1.869], [5.114, 9.109, 4.702], [0.986, 5.922, 8.288], [9.86, 2.302, 5.865], [10.396, 0.308, 1.225], [3.38, 4.239, 9.579], [7.842, 7.904, 1.381], [9.018, 6.755, 9.374], [8.025, 7.83, 4.224], [4.227, 3.256, 3.41], [9.99, 0.795, 8.708], [4.672, 2.076, 8.308], [1.638, 6.144, 2.847], [5.573, 7.406, 6.897], [3.476, 8.431, 9.479], [2.361, 1.521, 10.23], [10.305, 7.162, 5.536], [0.593, 0.587, 3.876], [6.755, 3.333, 3.924], [8.75, 9.55, 9.673], [0.68, 6.889, 0.207], [5.076, 1.47, 5.091], [9.961, 4.536, 3.487], [2.26, 10.013, 2.206], [1.515, 2.269, 7.708], [7.721, 4.746, 1.491], [0.423, 8.5, 8.46], [6.907, 1.226, 9.401], [5.886, 4.415, 8.925], [3.114, 7.378, 5.874], [10.236, 10.12, 6.365], [5.174, 2.666, 0.346], [4.728, 7.245, 1.161], [7.771, 0.732, 1.21], [6.401, 8.179, 9.402], [9.784, 3.668, 8.235], [5.126, 10.145, 0.578], [8.371, 0.629, 4.035], [1.677, 4.058, 4.852]], "Si": [[6.196, 1.413, 7.975], [0.641, 10.196, 2.49], [5.513, 2.312, 3.748], [4.732, 3.372, 9.409], [0.162, 7.023, 9.179]]}}, "run_times": ["a learned potential's quench at 7 K/ps in LAMMPS, 4 melts to a run, 4 runs (398 to 401 atoms): 2,638 to 2,687 s each on 4 vCPUs (AMD EPYC).", "a learned potential's quench of 6 small cells in LAMMPS (80 atoms): 170 s on 4 vCPUs (AMD EPYC).", "r²SCAN relaxation, 6 runs (80 to 83 atoms): 22 to 33 s each on 16 vCPUs (AMD EPYC).", "r²SCAN single point, 6 runs (80 to 83 atoms): 6 to 11 s each on 16 vCPUs (AMD EPYC, Intel Xeon).", "HSE06 single point, 6 runs (80 to 83 atoms): 14 to 32 s each on 16 vCPUs (AMD EPYC, Intel Xeon)."]}